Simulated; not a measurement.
{"formula": "La3Ni4Cu2", "space_group": "C2/m", "property": "Bader charges", "method": {"name": "r²SCAN, with Bader's analysis of the density", "program": "our DFT code", "known_error": "In our tests on over 100 crystals, our DFT code's and VASP's mean charges of an element differed by 0.01 e in the median, and by about 0.3 e at most, in perchlorates, where our DFT code's match a calculation with all the electrons."}, "notes": ["Sites are numbered by element in the order of the structure's list, and are given only where an element's atoms differ by 0.05 e or more.", "A Bader charge is not an oxidation state: in a salt it's usually smaller, and in an alloy it also counts how the atoms share the space.", "Our own script averages the atoms' charges, and gives any maximum of the density on a bond between two like atoms of a non-metal or metalloid to those atoms.", "Electrons between the atoms, as in an electride, count as an atom's unless the density has a maximum there."], "caution": "The crystal's structure or ground state is in some doubt; see the notes after the results.", "structure": {"cell": {"a": 9.716, "b": 4.238, "c": 8.276, "beta": 100.3}, "sites": [["La", "2a", 0, 0, 0], ["La", "4i", 0.3787, 0, 0.6214], ["Ni", "4i", 0.09, 0, 0.64], ["Ni", "4i", 0.2541, 0, 0.9166], ["Cu", "4i", 0.3173, 0, 0.217]], "relaxed_in": "r²SCAN", "starting_structure": "a guess, made by putting other elements into another crystal's structure, and relaxing or resizing it with learned potentials"}, "values": {"mean_charges_e": {"La": 1.23, "Ni": -0.68, "Cu": -0.48}, "charges_of_unlike_sites_e": {"La1": 1.31, "La2": 1.19, "Ni1": -0.82, "Ni2": -0.55}, "mean_basin_volumes_Å3": {"La": 22.6, "Ni": 16.5, "Cu": 16.8}}, "ground_state": {"method": "r²SCAN", "program": "our DFT code", "energy_above_hull_meV_per_atom": 8, "magnetic_order": "none"}, "notes_on_the_results": {"notes": ["The remaining notes are on the crystal's structure and ground state.", "Learned potentials relaxed some other structures of this formula and put them higher, and DFT didn't calculate them, so one may still be lower."]}, "run_times": {"this_property": ["Our DFT code, r²SCAN single point with Bader charges (9 atoms, 576 k-points): 24 s on 16 vCPUs (AMD EPYC)."]}}